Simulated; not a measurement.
{"formula": "RaCuSi2O6", "space_group": "I4/mmm", "property": "effective masses", "method": {"name": "r²SCAN without spin–orbit coupling or phonons, as the bare bands' conductivity masses, averaged over each edge's carriers at 300 K", "program": "The DFT code and BoltzTraP2 26.3.1"}, "notes": ["A carrier's mass is the harmonic mean over directions.", "The distance to the next band is the least at one k-point, among the states within 0.1 eV of the edge.", "The moments are held in their order, which a real crystal may have lost at 300 K. Another order, even of nearly the same energy, can halve or double a heavy mass.", "Values are capped at 50 mₑ. A heavier mass is only rough, and the interpolation's noise can make it far too light.", "Coordinates of k are in the reciprocal axes of the conventional cell.", "The remaining notes are on the crystal's structure and ground state.", "Nearly all the compounds of Ra from which the hull is built are copies of like elements' compounds, so a missing competing phase is likelier than usual.", "r²SCAN can choose the wrong magnetic order, or give one to a crystal that really has none."], "caution": "Some of these results are doubtful; see the notes after them.", "values": {"electron_mass_mₑ": 49, "electron_masses_by_direction_mₑ": {"in the ab plane": 36, "along c": "over 50"}, "electron_density_of_states_mass_mₑ": 17, "effective_density_of_conduction_states_at_300_K_per_cm3": 1.7e+21, "conduction_bottom_at": "zone-boundary point k = (0, 0, 1)", "distance_to_the_next_conduction_band_of_its_spin_eV": 1.81, "hole_mass_mₑ": 18, "hole_masses_by_direction_mₑ": {"in the ab plane": 12, "along c": "over 50"}, "hole_density_of_states_mass_mₑ": 21, "effective_density_of_valence_states_at_300_K_per_cm3": 2.4e+21, "valence_top_at": "near k = (0.5, 0, 0)", "distance_to_the_next_valence_band_of_its_spin_eV": 0.73}, "structure": {"cell": {"a": 7.148, "c": 11.243}, "sites": [["Ra", "4d", 0, 0.5, 0.25], ["Cu", "4e", 0, 0, 0.3802], ["Si", "8h", 0.2258, 0.2258, 0], ["O", "8i", 0.2632, 0, 0], ["O", "16m", 0.1914, 0.1914, 0.3778]], "relaxed_in": "r²SCAN", "starting_structure": "a guess, made by putting other elements into another crystal's structure, with its cell estimated from like compounds, by learned potentials and a fit to DFT's volumes"}, "ground_state": {"method": "r²SCAN", "program": "dft", "energy_above_hull_meV_per_atom": 0, "magnetic_order": "antiferromagnetic"}, "notes_on_the_results": {"notes": ["Electrons, whose edge lies at the zone-boundary point k = (0, 0, 1): 35.9 mₑ in the ab plane and 200 along c, with a harmonic mean of 49.5. Their density-of-states mass, with all bands and valleys, is 16.7 mₑ. At the edge's own wavevector, the next band of its spin lies 2.45 eV higher. Among the states within 0.1 eV of the edge, that vertical distance falls to about 1.81 eV.", "Holes, whose edge lies at a point near k = (0.5, 0, 0): 12.4 mₑ in the ab plane and 200 along c, with a harmonic mean of 18.1. Their density-of-states mass, with all bands and valleys, is 21.2 mₑ. At the edge's own wavevector, the next band of its spin lies 0.87 eV lower. Among the states within 0.1 eV of the edge, that vertical distance falls to about 0.73 eV.", "The gap of these bands, 1.94 eV, is well under HSE06's, 4.27, but HSE06 can overstate the gaps of such compounds, so either may be the nearer.", "The remaining notes are on the crystal's structure and ground state.", "Without a U, the gap in r²SCAN of a compound with moments on an open d shell can be several times too narrow."], "on_the_method": {"known_error": "We have no test on magnets or on bands as narrow as its electrons' and holes', whose masses depend strongly on the functional, and whose real carriers often hop as small polarons."}}, "run_times": {"this_property": ["r²SCAN single point with band energies, 5 runs (20 atoms, 128 k-points, spin-polarised): from 50 s (bands at 1 k-point) to 3.3 min (bands at 320 k-points) on 16 vCPUs (Intel Xeon), summing to 10 min.", "BoltzTraP2, band interpolation and Boltzmann transport (20 atoms, 4 bands, 113 irreducible k-points): 3 s on 4 vCPUs (AMD EPYC).", "Together these used 2.7 vCPU-hours."]}}